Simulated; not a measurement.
{"subject": "Segregation of Au to the Σ9 (114)[1-10] symmetric tilt boundary of Mo (bcc)", "series": ["Guests at the Σ9 (114)[1-10] symmetric tilt boundary of Mo (bcc), in which the guest changes", "Au at the grain boundaries of Mo (bcc), in which the boundary changes", "Au at the Σ9 (114)[1-10] symmetric tilt boundary of bcc metals, in which the host changes"], "method": "Plane-wave PAW r²SCAN, at a cutoff of 450 eV, with no spin–orbit coupling, zero-point energy or entropy. The periodic cell has 144 sites and one guest for every 0.84 nm² of the boundary, 8.9 Å from its images. Its size is fixed, and its second boundary, whose atoms are held, is 13.6 Å away. The learned potential PET-MAD proposed forms at the boundary from 25 starts. r²SCAN relaxed 6 of those forms, mostly the likeliest to be lowest. The perfect crystal, in a cell of 128 sites, was searched likewise. The starts had the guest both on sites and in holes, and an atom that it replaces goes to the perfect crystal. A guest beside a vacancy wasn't tried, and a large one may lie lower there. Relaxations ran to 0.015 eV/Å, looser than the program's default, on 5 k-points with a Gaussian smearing of 0.25 eV. Each energy is a single point on 24 k-points, at a smearing of 0.15 eV, with a search for lower electronic states, extrapolated to no smearing. In those the program solves a few k-points and interpolates to the rest, which isn't its default, and the search's trials take a coarser mesh. The other cells' meshes are about as dense. The other methods are such single points on r²SCAN's lowest structures, scaled to their own volume of Mo: PBEsol (330 eV, lengths × 0.9932) and RPBE (330 eV, lengths × 1.008). Neighbours are an element's atoms up to 1.25 times as far as its nearest. A segregation energy is a form's energy less that of the guest's lowest form in the perfect crystal, so a negative one means that the boundary binds it. Whether the guest would dissolve or precipitate isn't tested.", "known_errors": "In our tests on 14 cases in metals, twice the area moved the lowest segregation energy by 0.04 eV on average (6% of the mean size, and at most 0.20 eV), and the change in the work of separation by 0.05 eV on average (5% of the mean size, and at most 0.39 eV). Harder searches on other potentials found a form over 0.05 eV lower, in the bulk or at the boundary, in none of 40 random cases, and on the faces in 1 of 40.", "lab_check": "This sort missed its lab check, of segregation energies in metals. Differences between guests' enthalpies in one metal were off by 0.43 eV, or 139% of their measured size. The median of three of our higher-energy boundaries stood for a polycrystal. Ours is the lowest site's energy at 0 K, while a measurement is made hot, and averages over many sites.", "clean_boundary": {"method": "r²SCAN", "crystal": "bcc", "sigma": 9, "disorientation_deg": 38.94, "energy_J_m2": 2.092, "excess_volume_A": 0.28, "work_of_separation_J_m2": 4.62, "roomiest_hole_radius_A": 2.16, "roomiest_hole_radius_in_the_bulk_A": 1.76, "repeat_in_coincidence_cells": 1, "found_by": "A search of 4,079 trials on interatomic potentials, ranked by the learned PET-MAD, varied the grains' slide, the boundary's number of atoms and its repeat, at the crystal's composition. r²SCAN relaxed the lowest candidates, and this is the lowest of those that ended soundly, or the simplest that ties with it."}, "in_the_perfect_crystal": [{"form": "in place of Mo", "r²SCAN": {"site_without_the_guest": {"neighbours": "14 Mo at a mean 2.91 Å", "Voronoi_volume_A3": 15.6}, "guest_to_neighbours_A": {"Mo": [2.8, 2.8, 2.8, 2.8, 2.8, 2.8, 2.8, 2.8, 3.11, 3.11, 3.11, 3.11, 3.11, 3.11]}, "guest_Voronoi_volume_A3": 16.3, "largest_move_of_the_host_A": 0.07, "guest_Bader_charge_e": -1.15}}], "at_the_boundary": [{"form": "in place of Mo, 0.3 Å from the plane (the roomiest site)", "such_places_per_nm2": 4.75, "r²SCAN": {"site_without_the_guest": {"neighbours": "12 Mo at a mean 3.05 Å", "Voronoi_volume_A3": 19.3}, "guest_to_neighbours_A": {"Mo": [2.78, 2.95, 2.98, 3.01, 3.02, 3.07, 3.08, 3.09, 3.09, 3.12, 3.22, 3.31, 3.31, 3.39, 3.39]}, "guest_Voronoi_volume_A3": 19.9, "largest_move_of_the_host_A": 0.12, "guest_Bader_charge_e": -0.85, "segregation_energy_eV": -1.33}}, {"form": "in place of Mo, on the plane (the tightest site)", "such_places_per_nm2": 4.75, "r²SCAN": {"site_without_the_guest": {"neighbours": "11 Mo at a mean 2.78 Å", "Voronoi_volume_A3": 15.1}, "guest_to_neighbours_A": {"Mo": [2.61, 2.65, 2.71, 2.71, 2.72, 2.72, 2.79, 2.9, 2.93, 3.01, 3.02]}, "guest_Voronoi_volume_A3": 15.7, "largest_move_of_the_host_A": 0.19, "guest_Bader_charge_e": -1.38, "segregation_energy_eV": -1.04}}, {"form": "in place of Mo, 1.5 Å from the plane", "such_places_per_nm2": 4.75, "r²SCAN": {"site_without_the_guest": {"neighbours": "13 Mo at a mean 2.89 Å", "Voronoi_volume_A3": 15.7}, "guest_to_neighbours_A": {"Mo": [2.62, 2.7, 2.7, 2.75, 2.76, 2.76, 2.81, 2.91, 2.98, 2.99, 3.03]}, "guest_Voronoi_volume_A3": 16.4, "largest_move_of_the_host_A": 0.53, "guest_Bader_charge_e": -1.27, "segregation_energy_eV": -0.85}}, {"form": "in place of Mo, 1.3 Å from the plane", "such_places_per_nm2": 4.75, "r²SCAN": {"site_without_the_guest": {"neighbours": "11 Mo at a mean 2.84 Å", "Voronoi_volume_A3": 16.3}, "guest_to_neighbours_A": {"Mo": [2.62, 2.7, 2.71, 2.74, 2.76, 2.76, 2.81, 2.94, 2.99, 2.99, 3.05]}, "guest_Voronoi_volume_A3": 16.6, "largest_move_of_the_host_A": 0.36, "guest_Bader_charge_e": -1.25, "segregation_energy_eV": -0.82}}, {"form": "in place of Mo, 1.9 Å from the plane", "such_places_per_nm2": 4.75, "r²SCAN": {"site_without_the_guest": {"neighbours": "9 Mo at a mean 2.82 Å", "Voronoi_volume_A3": 16.7}, "guest_to_neighbours_A": {"Mo": [2.62, 2.67, 2.76, 2.82, 2.82, 2.93, 3.02, 3.02, 3.22, 3.22, 3.23, 3.24, 3.24]}, "guest_Voronoi_volume_A3": 18.0, "largest_move_of_the_host_A": 0.17, "guest_Bader_charge_e": -1.09, "segregation_energy_eV": -0.78}}, {"form": "in place of Mo, 2.1 Å from the plane", "such_places_per_nm2": 4.75, "r²SCAN": {"site_without_the_guest": {"neighbours": "13 Mo at a mean 2.90 Å", "Voronoi_volume_A3": 16.2}, "guest_to_neighbours_A": {"Mo": [2.64, 2.67, 2.78, 2.82, 2.82, 2.92, 3.03, 3.04, 3.21, 3.22, 3.22, 3.23, 3.24]}, "guest_Voronoi_volume_A3": 18.1, "largest_move_of_the_host_A": 0.56, "guest_Bader_charge_e": -1.08, "segregation_energy_eV": -0.77}}], "lowest_form": {"segregation_energy_eV": {"r²SCAN": -1.33, "PBEsol": -1.27, "RPBE": -1.3}, "agreement": "The methods agree on the sign. In r²SCAN, PBEsol and RPBE the boundary binds the guest. They span 0.06 eV, or 5% of the largest."}, "cohesion": {"method": "The cell is parted at the weakest cut that was found for the clean boundary (others may be as weak) by 13 Å of vacuum, with a dipole correction, and relaxed. The change in the work of separation is the guest's energy on the faces less that in its lowest form at the boundary (Rice and Wang's measure), so a positive one strengthens it and a negative one embrittles it. This is ideal brittle parting, with no plasticity, and it matters only as far as the guest gathers there. r²SCAN relaxed 5 of the potential's forms on the faces.", "lab_check": "This sort passed its lab check, of the sign of a guest's effect on cohesion in metals. Most of those measurements are loose, and the size of the change is unchecked.", "with_the_guest_in_its_lowest_form_on_or_just_under_either_face": {"form": "added, 1.0 Å beyond the outermost plane of a face", "r²SCAN": {"guest_to_neighbours_A": {"Mo": [2.76, 2.84, 2.85, 2.91, 3.02, 3.02, 3.26]}, "largest_move_of_the_host_A": 0.11, "guest_Bader_charge_e": -0.84, "change_in_work_function_eV": 0.32, "segregation_energy_eV": -2.57}, "change_in_work_of_separation_eV_per_guest": {"r²SCAN": -1.24, "PBEsol": -1.16, "RPBE": -1.3}, "at_this_coverage": {"r²SCAN": {"J_m2": -0.24, "percent_of_the_clean_work": -5.1}}, "agreement": "The methods agree on the sign. In r²SCAN, PBEsol and RPBE it lowers the work of separation of the boundary. They span 0.14 eV, or 11% of the largest."}, "with_the_guest_left_where_that_cut_finds_it": {"form": "in place of Mo, 0.4 Å beneath the outermost plane of a face, though open to the vacuum", "r²SCAN": {"site_without_the_guest": {"neighbours": "8 Mo at a mean 2.81 Å"}, "guest_to_neighbours_A": {"Mo": [2.8, 2.85, 2.85, 2.87, 2.91, 3.07, 3.07, 3.17, 3.17, 3.33]}, "largest_move_of_the_host_A": 0.42, "guest_Bader_charge_e": -0.94, "change_in_work_function_eV": 0.02, "segregation_energy_eV": -2.26}, "change_in_work_of_separation_eV_per_guest": {"r²SCAN": -0.92, "PBEsol": -0.9, "RPBE": -0.92}, "at_this_coverage": {"r²SCAN": {"J_m2": -0.17, "percent_of_the_clean_work": -3.8}}, "agreement": "The methods agree on the sign. In r²SCAN, PBEsol and RPBE it lowers the work of this parting, which isn't the easiest. They span 0.02 eV, or 2% of the largest."}}, "structure": {"about": "The lowest form at the boundary, relaxed in r²SCAN, in Å, from the guest outwards. The boundary is normal to z.", "cell": [[8.912, 0.0, 0.0], [0.0, 9.452, 0.0], [0.0, 0.0, 27.294]], "atoms": "Au 0.00 0.00 0.00; Mo 0.00 -2.78 0.03; Mo 0.00 2.57 1.43; Mo 0.00 2.66 -1.34; Mo -2.22 2.03 0.03; Mo 2.23 2.03 0.03; Mo -2.24 0.50 -2.04; Mo 2.25 0.50 -2.04; Mo -2.24 0.43 2.08; Mo 2.24 0.43 2.08; Mo 0.00 -1.55 -2.71; Mo 0.00 -1.61 2.79; Mo -2.23 -2.06 -1.32; Mo 2.24 -2.06 -1.32; Mo -2.23 -2.14 1.40; Mo 2.23 -2.14 1.40; Mo 0.00 1.07 -3.45; Mo 0.00 0.98 3.53; Mo 4.46 -0.06 0.23; Mo 0.00 -4.24 -2.00; Mo -2.23 3.10 2.81; Mo 2.23 3.10 2.81; Mo -2.22 3.19 -2.73; Mo 2.23 3.19 -2.73; Mo 0.00 -4.32 2.05; Mo -2.23 -1.00 -4.22; Mo 2.23 -1.00 -4.22; Mo -2.23 -1.09 4.30; Mo 2.23 -1.09 4.30; Mo 2.20 4.66 0.16; Mo -2.20 4.66 0.16; Mo -4.45 -2.69 0.02; Mo -4.46 2.59 1.39; Mo -4.45 2.66 -1.32; Mo -4.45 -1.54 -2.72; Mo -2.23 -3.66 -3.42; Mo 2.23 -3.66 -3.42; Mo 4.46 -1.63 2.79; Mo -2.23 -3.75 3.49; Mo 2.23 -3.75 3.49; Mo 0.00 3.73 -4.22; Mo 0.00 3.64 4.30; Mo -2.23 1.61 -4.94; Mo 2.23 1.61 -4.94; Mo -2.23 1.52 5.01; Mo 2.23 1.52 5.01; Mo 0.00 -0.50 -5.69; Mo -4.45 1.06 -3.43; Mo -4.46 0.98 3.49; Mo 0.00 -0.59 5.76; Mo 0.00 -3.12 -4.93; Mo 0.00 -3.21 4.99; Mo -4.45 -4.23 -1.99; Mo 4.46 -4.30 2.03; Mo 0.00 2.12 -6.39; Mo 0.00 2.03 6.47; Mo -4.46 3.64 4.28; Mo -4.45 3.72 -4.21; Mo -4.46 -0.49 -5.69; Mo -2.23 -2.61 -6.39; Mo 2.23 -2.61 -6.39; Mo -4.45 -0.59 5.75; Mo -4.46 -3.12 -4.93; Mo 2.23 -2.70 6.47; Mo -2.23 -2.70 6.47; Mo -4.46 -3.22 4.99; Mo -2.23 4.23 -5.69; Mo -2.23 4.14 5.76; Mo 2.23 4.23 -5.69; Mo 2.23 4.14 5.76; Mo -2.23 0.04 -7.19; Mo 2.23 0.04 -7.19; Mo 2.23 -0.06 7.27; Mo -2.23 -0.06 7.27; Mo -4.45 2.12 -6.39; Mo -4.46 2.03 6.47; Mo 0.00 -2.07 -7.90; Mo 0.00 -2.17 7.97; Mo 0.00 -4.69 -7.19; Mo -2.23 2.66 -7.90; Mo 2.23 2.66 -7.90; Mo 0.00 4.67 7.26; Mo -2.23 2.56 7.97; Mo 2.23 2.56 7.97; Mo 0.00 0.56 -8.66; Mo 0.00 0.45 8.72; Mo -4.45 -2.07 -7.90; Mo -4.46 -2.17 7.97; Mo -4.45 -4.69 -7.18; Mo -4.45 4.67 7.26; Mo -2.23 -1.56 -9.36; Mo 2.23 -1.56 -9.36; Mo -4.45 0.56 -8.66; Mo 4.46 0.45 8.72; Mo 2.23 -1.67 9.44; Mo -2.23 -1.67 9.44; Mo -2.23 -4.16 -8.66; Mo 2.23 -4.16 -8.66; Mo 0.00 3.16 -9.36; Mo 0.00 3.06 9.44; Mo -2.23 -4.27 8.72; Mo 2.23 -4.27 8.72; Mo -2.23 1.09 -10.16; Mo 2.23 1.09 -10.16; Mo -2.23 0.99 10.23; Mo 2.23 0.99 10.23; Mo 0.00 -3.63 -10.16; Mo -4.45 3.16 -9.36; Mo -4.46 3.06 9.44; Mo 0.00 -3.73 10.23; Mo 0.00 -1.03 -10.85; Mo 0.00 -1.13 10.94; Mo -4.45 -3.63 -10.15; Mo -2.23 3.69 -10.85; Mo 2.23 3.69 -10.85; Mo -2.23 3.59 10.94; Mo 2.23 3.59 10.94; Mo 0.00 1.66 -11.62; Mo 0.00 1.56 11.64; Mo -4.46 -3.74 10.23; Mo -4.45 -1.03 -10.85; Mo -4.46 -1.13 10.94; Mo -2.23 -3.07 -11.62; Mo 2.23 -3.07 -11.62; Mo 2.23 -3.16 11.64; Mo -2.23 -3.16 11.64; Mo 2.23 -0.50 -12.25; Mo -2.23 -0.50 -12.25; Mo 2.23 -0.61 12.32; Mo -2.23 -0.61 12.32; Mo -4.46 1.66 -11.62; Mo 4.46 1.56 11.64; Mo 0.00 4.23 -12.25; Mo 0.00 4.11 12.32; Mo 0.00 0.01 -13.63; Mo 0.00 -2.62 -13.41; Mo 4.46 4.23 -12.25; Mo 4.46 4.11 12.32; Mo 2.23 2.10 -13.41; Mo -2.23 2.10 -13.41; Mo 4.46 0.01 -13.63; Mo 4.46 -2.62 -13.41; Mo 2.23 -4.72 -13.63; Mo -2.23 -4.72 -13.63"}, "run_times": ["relaxations with the learned potential PET-MAD, which propose the guest's sites, 3 runs (128 to 144 atoms): 91 to 182 s each on 16 vCPUs (AMD EPYC, Intel Xeon).", "r²SCAN relaxation, 14 runs (128 to 144 atoms): 177 to 1,151 s each on 8 vCPUs (AMD EPYC, Intel Xeon).", "r²SCAN single point, with a search for lower electronic states, in the DFT code, 2 runs (128 atoms): 340 to 561 s each on 16 vCPUs (AMD EPYC, Intel Xeon).", "PBEsol stresses of the perfect crystal, for its lattice, in the DFT code (1 atoms): 5 s on 16 vCPUs (AMD EPYC).", "PBEsol single point, with a search for lower electronic states, in the DFT code, 4 runs (128 to 145 atoms): 24 to 38 s each on one H100.", "PBEsol single point, with a search for lower electronic states, in the DFT code, 3 runs (128 to 144 atoms): 21 to 38 s each on one H200.", "RPBE stresses of the perfect crystal, for its lattice, in the DFT code (1 atoms): 4 s on 16 vCPUs (AMD EPYC).", "RPBE single point, with a search for lower electronic states, in the DFT code, 5 runs (128 to 145 atoms): 17 to 41 s each on one H100.", "r²SCAN single point, with a search for lower electronic states, in the DFT code (144 atoms): 48 s on one H200.", "r²SCAN single point, with a search for lower electronic states, in the DFT code, 9 runs (144 to 145 atoms): 55 to 102 s each on one H100.", "RPBE single point, with a search for lower electronic states, in the DFT code, 2 runs (144 atoms): 33 to 40 s each on one H200.", "r²SCAN relaxation (144 atoms): 19 s on one H200.", "r²SCAN relaxation, 6 runs (144 to 145 atoms): 18 to 30 s each on one H100."]}